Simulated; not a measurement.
{"material": "R-3m KLaO₂(0001) on P4₂/nmc HfO₂(101)", "family": "junctions of semiconductors and insulators", "design": {"substrate": "HfO2 P4_2/nmc", "film": "KLaO2", "fit": 1}, "method": "One abrupt interface between two stoichiometric slabs in vacuum, at 0 K, with the film strained to the substrate. Indices are on the axes of each space group's standard setting. Each crystal was relaxed beforehand in r²SCAN+rVV10 in VASP. The learned potential PET-MAD ranked its faces and endings, and with D3 chose the arrangement, and but for magnetic metals and some other magnets set the film's thinning and inner displacements and each slab's far face, which DFT holds as they are. r²SCAN+rVV10 in our DFT code (PAW, 480 eV, dipole correction) relaxed up to 6 Å on each side of the interface, and the same atoms of each slab alone, for up to three pairs of endings. The values are those of the pair with the highest work of separation less the cost of its two cuts, which is the potential's less what the bare slabs gain in DFT. Band edges are those of the unstrained bulk crystals in HSE06, plus any spin–orbit shift from r²SCAN in VASP, lined up by the atoms' potentials in each slab's middle, and followed to the interface along any field there.", "check_against_measurements": {"summary": "The valence offsets were compared with published measurements on 103 pairs, whatever face was measured, and the conduction offsets on 40, many of them derived from measured gaps. They were 0.91 and 0.93 eV off (root mean square). Half of the valence offsets were within 0.38 eV, but 19 missed by over 1 eV, and the worst by 3.9 eV. Sorted afterwards, those with a face that is said to be made neutral by a partly filled plane, or with a warning of a field, did no better than predicting no change, and those with a gap of over 6 eV were about 1.2 eV off. The work and the dipole are unchecked. About a fifth of the library was added after this comparison: most of its magnets, ordered alloys and semimetals, every crystal of over 24 atoms, and those with Pr, Nd or a noble gas.", "properties": {"valence offset": {"bar": "missed, with a mean error in a change of 0.92 eV, against a bar of 0.35 and 1.76 for predicting no change", "least_change_taken_as_resolved": "0.95 eV"}, "conduction offset": {"bar": "missed, with a mean error in a change of 0.70 eV, against a bar of 0.35 and 1.42 for predicting no change", "least_change_taken_as_resolved": "0.95 eV"}}}, "known_limit": "Our DFT code often warns that a k-mesh, which is shifted off Γ, lacks the crystal's symmetry. For 107 bulk crystals with that warning, the HSE06 gaps were within 0.1 eV of VASP's. Its effect on the slabs is untested.", "warnings": ["Nothing tests how far the two crystals would react in time, or whether this interface could be grown. Other faces, endings or oxygen contents can give very different values."], "caution": "Some of these results are doubtful; see the notes after them.", "substrate": {"formula": "HfO2", "space_group": "P4_2/nmc", "lattice_lengths_A": [3.564, 3.564, 5.152], "face": "(101)", "cells_in_the_ending": 1, "outer_planes_before_relaxing": "O₂, Hf₂ at 0.9 Å, O₂ at 1.6 Å, O₂ at 3.1 Å", "on_the_relaxed_bare_face": "each element's outermost atom lies at a depth of 0.0 Å for O and 0.8 Å for Hf", "hse06_gap_eV": 6.3, "r2scan_rvv10_gap_without_spin_orbit_coupling_eV": 5.16, "spin_orbit_coupling_included": true, "bare_ionisation_energy_eV": 8.32, "bare_electron_affinity_eV": 2.02}, "film": {"formula": "KLaO2", "space_group": "R-3m", "lattice_lengths_A": [3.703, 3.703, 18.497], "face": "(0001)", "cells_in_the_ending": 2, "outer_planes_before_relaxing": "K, O₂ at 1.9 Å", "on_the_relaxed_bare_face": "each element's outermost atom lies at a depth of 0.0 Å for K, 1.5 Å for O and 2.7 Å for La", "note": "The lattice lengths are the unstrained crystal's, and the bare levels the strained film's.", "hse06_gap_eV": 5.13, "r2scan_rvv10_gap_without_spin_orbit_coupling_eV": 4.18, "spin_orbit_coupling_included": true, "bare_ionisation_energy_eV": 2.3, "bare_electron_affinity_eV": -2.83}, "fit": "2 cells of KLaO₂(0001) on 1 of HfO₂(101), with [11-20] along [010], in 22.3 Å² and 66 atoms; the film is strained by −2.3% and −3.8% in the plane and +2.2% along its normal", "values": {"valence_offset_eV": 5.21, "conduction_offset_eV": 4.03, "work_of_separation_J_per_m2": 0.27, "shortest_distance_across_A": 3.14, "interface_dipole_eV": -0.81, "alignment": "staggered (type II), with the lower conduction edge in HfO₂ and the higher valence edge in KLaO₂"}, "standard_errors": {}, "definitions": {"valence_offset_eV": "The film's valence edge less the substrate's.", "conduction_offset_eV": "The film's conduction edge less the substrate's.", "work_of_separation_J_per_m2": "The energy to part the interface into two relaxed slabs, with the film still strained.", "shortest_distance_across_A": "The shortest distance between an atom of the substrate and one of the film.", "interface_dipole_eV": "How far joining raises the film's levels against the substrate's, from where a common vacuum level puts them."}, "search": ["the learned potential PET-MAD, with D3's dispersion, relaxed 32 placings, and has a work of separation of 0.87 J/m² for this one", "HfO₂ ends, before relaxing and in one cell of its face, in O₂, Hf₂ at 0.9 Å, O₂ at 1.6 Å, O₂ at 3.1 Å", "KLaO₂(0001) is made neutral by a partly filled outer plane, and ends, before relaxing and in 2 cells of its face, in K, O₂ at 1.9 Å"], "other_endings": [], "bonding": "shortest distance across 3.14 Å (K–O, the film's atom first); contacts within 1.17 times their covalent radii and 0.7 Å of both atoms' shortest: K–O 9.0 per nm² at 3.14–3.15 Å", "structure": {"cell_A": [[3.564, 0.0, 0.0], [0.0, 6.265, 0.0], [0.0, 0.0, 53.76]], "symbols": "O O Hf Hf O O O O Hf Hf O O O O Hf Hf O O O O Hf Hf O O O O Hf Hf O O O O Hf Hf O O O O Hf Hf O O K O O La La O O K K O O La La O O K K O O La La O O K", "substrate_atoms": 42, "positions_from_the_learned_potential_A": [[1.77, 5.68, 6.83], [0.0, 2.24, 7.03], [0.01, 4.52, 7.76], [1.78, 1.3, 7.66], [1.79, 3.64, 8.34], [3.56, 0.11, 8.59], [1.78, 1.51, 9.73], [0.0, 4.26, 9.99], [0.0, 0.28, 10.63], [1.78, 3.38, 10.59], [1.78, 5.68, 11.21], [0.0, 2.15, 11.48], [1.78, 3.57, 12.67], [0.0, 0.02, 12.95], [0.0, 2.3, 13.54], [1.78, 5.43, 13.54], [1.78, 1.45, 14.14], [0.0, 4.17, 14.42], [1.78, 5.59, 15.6], [0.0, 2.05, 15.89], [0.0, 4.33, 16.48], [1.78, 1.2, 16.48], [1.78, 3.47, 17.07], [0.0, 6.2, 17.35], [1.78, 1.36, 18.53], [0.0, 4.08, 18.82], [0.0, 0.09, 19.41], [1.78, 3.22, 19.41], [1.78, 5.5, 20.0], [0.0, 1.96, 20.28], [1.78, 3.36, 21.49], [0.0, 6.16, 21.8], [0.01, 2.13, 22.32], [1.79, 5.23, 22.31], [1.79, 1.32, 23.05], [3.55, 4.01, 23.21], [1.75, 5.42, 24.38], [0.01, 1.95, 24.75], [3.56, 4.2, 25.26], [1.81, 1.01, 25.19], [1.78, 3.38, 26.03], [3.51, 6.08, 26.21], [1.73, 5.66, 46.93], [1.73, 1.21, 45.15], [3.51, 4.54, 45.34], [1.73, 3.35, 44.18], [3.51, 0.24, 43.9], [1.73, 5.39, 42.72], [3.51, 2.38, 42.81], [3.51, 4.39, 40.9], [1.73, 1.26, 40.9], [3.51, 0.22, 39.0], [1.73, 3.36, 39.0], [3.51, 2.31, 37.75], [1.73, 5.44, 37.75], [3.51, 4.39, 36.49], [1.73, 1.26, 36.49], [1.73, 3.35, 34.6], [3.51, 0.22, 34.6], [1.73, 5.48, 32.83], [3.52, 2.25, 32.75], [1.73, 1.27, 31.36], [3.51, 4.38, 31.6], [1.74, 3.4, 30.41], [3.52, 0.09, 30.26], [1.75, 5.26, 28.49]], "relaxed_positions_A": [[1.77, 5.68, 6.83], [0.0, 2.24, 7.03], [0.01, 4.52, 7.76], [1.78, 1.3, 7.66], [1.79, 3.64, 8.34], [3.56, 0.11, 8.59], [1.78, 1.51, 9.73], [0.0, 4.26, 9.99], [0.0, 0.28, 10.63], [1.78, 3.38, 10.59], [1.78, 5.68, 11.21], [0.0, 2.15, 11.48], [1.78, 3.57, 12.67], [0.0, 0.02, 12.95], [0.0, 2.3, 13.54], [1.78, 5.43, 13.54], [1.78, 1.45, 14.14], [0.0, 4.17, 14.42], [1.78, 5.59, 15.6], [0.0, 2.05, 15.89], [0.0, 4.33, 16.48], [1.78, 1.2, 16.48], [1.78, 3.47, 17.07], [0.0, 6.2, 17.35], [1.78, 1.36, 18.53], [0.0, 4.08, 18.82], [0.0, 0.09, 19.41], [1.78, 3.22, 19.41], [1.78, 5.5, 20.0], [0.0, 1.96, 20.28], [1.78, 3.37, 21.47], [0.0, 6.12, 21.76], [0.01, 2.13, 22.36], [1.79, 5.24, 22.33], [1.79, 1.27, 22.99], [3.55, 4.01, 23.21], [1.76, 5.41, 24.37], [0.01, 1.88, 24.65], [3.56, 4.2, 25.27], [1.81, 1.01, 25.22], [1.78, 3.3, 25.92], [3.53, 6.06, 26.15], [1.74, 5.69, 46.98], [1.74, 1.24, 45.2], [3.52, 4.57, 45.39], [1.73, 3.38, 44.23], [3.52, 0.27, 43.95], [1.73, 5.42, 42.77], [3.52, 2.41, 42.86], [3.52, 4.42, 40.94], [1.73, 1.29, 40.94], [3.52, 0.25, 39.05], [1.73, 3.39, 39.05], [3.52, 2.34, 37.8], [1.73, 5.47, 37.8], [3.52, 4.42, 36.54], [1.73, 1.29, 36.54], [1.73, 3.38, 34.65], [3.52, 0.25, 34.65], [1.74, 5.53, 32.8], [3.52, 2.26, 32.7], [1.74, 1.3, 31.34], [3.52, 4.41, 31.64], [1.74, 3.45, 30.36], [3.52, 0.09, 30.17], [1.74, 5.26, 28.61]], "largest_force_eV_per_A": 0.029}, "notes_on_the_results": {"warnings": ["In the slab of KLaO₂, the elements' potentials have shifted from the bulk's by amounts that differ by 0.28 eV, and their mean places its edges.", "Alone, the slab of KLaO₂ has states deep in its gap, as a face that isn't fully reconstructed does. Its bare levels, the dipole and the work may therefore be far from a real surface's, and so may the line-up where the crystals hardly bond."]}, "run_times": ["structure search with the learned potential PET-MAD and D3 (66 atoms): 190 s on 16 vCPUs (AMD EPYC).", "r²SCAN+rVV10 potentials and edges of a bulk crystal in our DFT code, 2 runs (4 to 6 atoms): 4 s each on 16 vCPUs (AMD EPYC).", "HSE06 band edges of a bulk crystal in our DFT code, 2 runs (4 to 6 atoms): 6 to 7 s each on 16 vCPUs (AMD EPYC).", "r²SCAN+rVV10 relaxation of a slab in our DFT code, 3 runs (24 to 66 atoms): 58 to 465 s each on 16 vCPUs (AMD EPYC).", "r²SCAN+rVV10 single point of a slab in our DFT code, 3 runs (24 to 66 atoms): 11 to 212 s each on 16 vCPUs (AMD EPYC)."]}